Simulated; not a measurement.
{"series": "Paramagnetic pairs with Si on a site of C in 4H-SiC, at the charge +3", "what_changes": "its partner (a small v is a vacancy)", "about": "These values are gathered from the members' own records, and the series may have further members that aren't given here. A pair of members is compared in the methods that have both. The methods disagree on it if two put it in opposite orders, each by more than any stated margin, and it's otherwise too close to tell if one is within that margin. Signs are counted likewise. A percentage is null where the mean size is within the margin. Agreement between methods doesn't show that they're right.", "quantities": [{"quantity": "the principal hyperfine coupling of ¹³C, for the shell and along the axis where it's largest in HSE06, in MHz"}, {"quantity": "the principal hyperfine coupling of ²⁹Si, for the shell and along the axis where it's largest in HSE06, in MHz"}]}